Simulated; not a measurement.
{"property": "segregation of a dopant, solute or vacancy to a planar fault", "host": "C", "host_structure": "diamond-cubic", "fault": "coherent twin boundary on (1 1 1)", "guest": "Te on a site of C, neutral", "series": ["Guests on sites of C at the coherent twin boundary on (1 1 1) in diamond-cubic C"], "definition": "A segregation energy is that of the cell with the guest at a site, less that with it at the reference, 9.0 Å from the fault's middle. A negative one means that the fault binds the guest. The record is for this charge alone, which needn't be the stable one.", "method": "r²SCAN, with plane waves and PAW, in a fixed periodic cell of 432 sites, in which the faults lie 19 Å apart and the guest 8.7 Å from its images. The learned potential PET-MAD, which knows no charge, relaxed 24 starts, with the guest or its neighbours pushed off each site. r²SCAN relaxed every atom, from each ideal site, and from six pushes of the guest or a neighbour, shaken and without symmetry. The plane waves faded out smoothly about a cutoff of 390 eV, with Gaussian smearing of 0.01 eV, and energies are taken to zero width. The k-mesh was 3×3×1, shifted off Γ. The DFT code's search for lower electronic states ran on each final structure, and included magnetic ones. HSE06 and PBEsol repeated the main sites as single points on r²SCAN's structures, at 390 and 390 eV. The structures were scaled by 0.998 for PBEsol, which brings the pure host to that functional's own volume. There is no spin–orbit coupling, and no vibration or temperature. Neighbours are listed out to 1.88 Å, or to 1.22 times the nearest one's distance if that is more.", "known_errors": "No segregation energy has been checked against a measurement. Wider or longer cells moved ten guests' energies by 0.003 eV (3%) on average, and at most by 0.019. A search with about three times the starts, and harder shakes, changed one of 32 cases drawn at random by over 0.01 eV: an interstitial H, by 0.08. None of those guests had a lone pair.", "doubts": ["Some of these results are doubtful; see the notes after them."], "lowest_site_near_the_fault": {"height_ang": -1.3}, "sites": [{"height_ang": -0.78, "r2SCAN": {"without_the_guest": {"stacking": "hexagonal", "neighbours_ang": "3 C at 1.543, 1 C at 1.565", "bader_charge_e": -0.01}, "neighbours_ang": "2 C at 1.910, 1 C at 1.917, 1 C at 1.998", "move_off_the_site_ang": 0.31, "bader_charge_e": 1.75, "gap_on_a_mesh_that_misses_the_band_edges_eV": 1.07}}, {"height_ang": -1.3, "r2SCAN": {"without_the_guest": {"stacking": "cubic", "neighbours_ang": "4 C at 1.542", "bader_charge_e": 0.01}, "neighbours_ang": "2 C at 1.905, 1 C at 1.941, 1 C at 2.062", "move_off_the_site_ang": 0.17, "bader_charge_e": 1.78, "gap_on_a_mesh_that_misses_the_band_edges_eV": 1.51}}, {"height_ang": -2.84, "r2SCAN": {"without_the_guest": {"stacking": "cubic", "neighbours_ang": "4 C at 1.541", "bader_charge_e": 0.0}, "neighbours_ang": "1 C at 1.908, 2 C at 1.918, 1 C at 1.951", "move_off_the_site_ang": 0.23, "bader_charge_e": 1.8, "gap_on_a_mesh_that_misses_the_band_edges_eV": 0.84}}, {"height_ang": -3.35, "r2SCAN": {"without_the_guest": {"stacking": "cubic", "neighbours_ang": "4 C at 1.542", "bader_charge_e": 0.0}, "neighbours_ang": "2 C at 1.921, 1 C at 1.935, 1 C at 1.941", "move_off_the_site_ang": 0.24, "bader_charge_e": 1.8, "gap_on_a_mesh_that_misses_the_band_edges_eV": 0.92}}, {"height_ang": -7.46, "r2SCAN": {"without_the_guest": {"stacking": "cubic", "neighbours_ang": "4 C at 1.541", "bader_charge_e": 0.0}, "neighbours_ang": "2 C at 1.920, 1 C at 1.935, 1 C at 1.940", "move_off_the_site_ang": 0.23, "bader_charge_e": 1.8, "gap_on_a_mesh_that_misses_the_band_edges_eV": 0.89}}, {"height_ang": -9.01, "role": "the reference", "stands_at_eV": 0.0, "r2SCAN": {"without_the_guest": {"stacking": "cubic", "neighbours_ang": "4 C at 1.541", "bader_charge_e": 0.0}, "neighbours_ang": "2 C at 1.920, 1 C at 1.935, 1 C at 1.940", "move_off_the_site_ang": 0.23, "bader_charge_e": 1.8, "gap_on_a_mesh_that_misses_the_band_edges_eV": 0.88}}], "change_in_the_fault's_energy_for_each_percent_of_those_sites_mJ_per_m2": {"about": "It's an estimate for dilute guests spread at random, with no segregation. One part sums the energies on the 8 atomic planes of C nearest the fault, and is uncertain by about 1.2, from the reference alone. The other is from the fault's own stress, as each per cent changes the lattice by +1.114%, taken as alike along all axes.", "r2SCAN": -7.6, "its_parts": {"from_the_lattice": 34.3}}, "relaxation_volume_at_the_reference_from_the_cell's_pressure_r2SCAN_ang3": 18.9, "clean_fault_r2SCAN": {"energy_mJ_per_m2": 122, "expansion_along_the_normal_ang": 0.028, "volume_for_each_site_ang3": 5.65}, "perfect_crystal_r2SCAN": {"space_group": "Fd-3m (227)", "unstrained_cell_to_which_the_indices_refer": {"a_ang": 3.56, "b_ang": 3.56, "c_ang": 3.56, "alpha": 90.0, "beta": 90.0, "gamma": 90.0}, "bulk_modulus_at_fixed_shape_and_sites_GPa": 452, "unstrained_gap_eV": 4.36}, "structures_r2SCAN": {"about": "The atoms are those nearest the guest, in Å from it, with z along the fault's normal.", "cell_ang": [[7.551, -4.36, 0.0], [0.0, 8.72, 0.0], [0.0, 0.0, 37.051]], "at_a_height_of_-0.78_ang": ["Te 0.000 0.000 0.000", "C -1.319 1.092 -0.847", "C 0.286 -1.688 -0.847", "C 0.343 0.198 1.876", "C 1.617 0.933 -0.712", "C -1.028 -2.151 -0.185", "C -2.377 0.186 -0.185", "C 0.280 -1.319 2.071", "C -1.003 0.902 2.071", "C 1.526 -2.142 -0.171", "C -1.092 2.392 -0.171", "C -0.993 -2.022 1.415", "C -2.248 0.152 1.415", "C -1.101 0.910 -2.294", "C 0.238 -1.409 -2.294", "C -2.286 -1.320 -0.686", "C 1.579 0.912 2.090", "C 1.516 2.331 -0.140", "C 2.776 0.148 -0.140", "C 1.492 0.862 -2.238"], "at_the_reference": ["Te 0.000 0.000 0.000", "C -0.149 -1.763 -0.745", "C -1.602 0.753 -0.745", "C 1.473 0.851 -0.923", "C -0.272 -0.156 1.914", "C 1.202 2.159 -0.214", "C 2.470 -0.038 -0.213", "C 1.060 -0.858 2.078", "C -0.213 1.347 2.078", "C 1.127 -2.316 -0.143", "C -1.443 2.134 -0.143", "C 2.302 -0.087 1.403", "C 1.076 2.038 1.403", "C -1.511 -0.872 2.078", "C 1.210 0.699 -2.334", "C -1.424 -2.316 -0.142", "C -2.718 -0.075 -0.142", "C -0.129 -1.566 -2.256", "C -1.421 0.672 -2.256"]}, "notes_on_the_results": {"doubts": ["The lowest form found isn't the same at every site, so a lower one may have been missed at some."]}, "run_times": ["r²SCAN relaxation of the perfect crystal, in the DFT code (2 atoms): 6 s on 8 vCPUs (AMD EPYC).", "r²SCAN relaxation of a fault, with single points of it and of the perfect crystal, in the DFT code (36 atoms): 49 s on 16 vCPUs (AMD EPYC).", "a search of a guest's sites and forms on the learned potential PET-MAD (432 atoms): 595 s on 32 vCPUs (AMD EPYC).", "r²SCAN runs of the wide cell without a guest, in the DFT code, 2 runs (432 atoms): 43 to 302 s each on 16 vCPUs (AMD EPYC, AMD EPYC 9755).", "r²SCAN relaxation and single point of a guest at one site, in the DFT code, 42 runs (432 atoms): 683 to 3,768 s each on 16 vCPUs (AMD EPYC, Intel Xeon, Intel Xeon 6975P-C).", "HSE06 single points on r²SCAN's structures, in the DFT code (432 atoms): 123 s on one H100.", "PBEsol search for the perfect crystal's volume, in the DFT code (2 atoms): 3 s on 8 vCPUs (AMD EPYC).", "PBEsol single points on r²SCAN's structures, in the DFT code, 3 runs (432 atoms): 415 to 624 s each on 16 vCPUs (AMD EPYC, AMD EPYC 9755, Intel Xeon 6975P-C)."]}